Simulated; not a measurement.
{"formula": "V4Mo3Ru", "space_group": "P4/mmm", "property": "Bader charges", "method": {"name": "r²SCAN, with Bader's analysis of the density", "program": "our DFT code", "known_error": "In our tests on over 100 crystals, our DFT code's and VASP's mean charges of an element differed by 0.01 e in the median, and by about 0.3 e at most, in perchlorates, where our DFT code's match a calculation with all the electrons."}, "notes": ["Sites are numbered by element in the order of the structure's list, and are given only where an element's atoms differ by 0.05 e or more.", "A Bader charge is not an oxidation state: in a salt it's usually smaller, and in an alloy it also counts how the atoms share the space.", "Our own script averages the atoms' charges, and gives any maximum of the density on a bond between two like atoms of a non-metal or metalloid to those atoms.", "Electrons between the atoms, as in an electride, count as an atom's unless the density has a maximum there."], "values": {"mean_charges_e": {"V": 0.78, "Mo": -0.55, "Ru": -1.44}, "charges_of_unlike_sites_e": {"Mo1": -0.63, "Mo2": -0.45, "Mo3": -0.58}, "mean_basin_volumes_Å3": {"V": 10.3, "Mo": 17.3, "Ru": 19.1}}, "structure": {"cell": {"a": 4.299, "c": 6.07}, "sites": [["V", "4i", 0, 0.5, 0.2512], ["Mo", "1a", 0, 0, 0], ["Mo", "1b", 0, 0, 0.5], ["Mo", "1c", 0.5, 0.5, 0], ["Ru", "1d", 0.5, 0.5, 0.5]], "relaxed_in": "r²SCAN", "starting_structure": "a guess, made by putting other elements into another crystal's structure, and relaxing or resizing it with learned potentials"}, "ground_state": {"method": "r²SCAN", "program": "our DFT code", "energy_above_hull_meV_per_atom": 0, "magnetic_order": "none"}, "run_times": {"this_property": ["Our DFT code, r²SCAN single point with Bader charges (8 atoms, 768 k-points): 24 s on 4 vCPUs (AMD EPYC)."]}}